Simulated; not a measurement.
{"series": "Diffusion of Hf along the Σ11 (113)[1-10] symmetric tilt boundary of metals", "what_changes": "the host", "about": "These values are gathered from the members' own records, and the series may have further members that aren't given here. A pair of members is compared in the methods that have both. The methods disagree on it if two put it in opposite orders, each by more than any stated margin, and it's otherwise too close to tell if one is within that margin. Signs are counted likewise. A percentage is null where the mean size is within the margin. Agreement between methods doesn't show that they're right.", "quantities": [{"quantity": "activation energy in the easiest direction, in eV", "methods_and_checks": ["r²SCAN forms and saddles in the DFT code, from a learned potential's search, with the other methods as single points on those structures, scaled to their own lattices. They're at 0 K, with one defect in a small periodic cell. Each activation energy counts from the lowest state in its own cell, so a boundary that binds the mover can have a higher one than the crystal and still carry more. H, B, C, N and O were made to travel only as interstitials. This sort missed its lab check, of activation energies in metals. Differences between guests in one metal were off by 0.41 eV, or 148% of their measured size. Differences between metals' self-diffusion were off by 0.50 eV, or 54% of their measured size. Most guests' measurements are of the triple product, which includes segregation, and were compared with the route's top over the guest in the perfect crystal. The median of three of our higher-energy boundaries stood for a polycrystal. Each was taken in its easiest direction, though a real polycrystal needs the harder ones too."], "members": [{"member": "Cu (fcc)", "r²SCAN": 1.44, "PBEsol": 1.52, "RPBE": 1.24}, {"member": "Rh (fcc)", "r²SCAN": 2.43, "PBEsol": 2.67, "RPBE": 2.26}, {"member": "Ir (fcc)", "r²SCAN": 2.9, "PBEsol": 3.13, "RPBE": 2.71}], "agreement": {"margin": 0.05, "all methods": {"on_each_member's_sign": {"agree": 3, "disagree": 0}, "on_each_pair's_order": {"agree": 3, "disagree": 0}}, "PBEsol against r²SCAN": {"on_each_member's_sign": {"agree": 3, "disagree": 0}, "on_each_pair's_order": {"agree": 3, "disagree": 0}, "mean_difference": 0.183, "mean_absolute_difference_as_percent_of_the_mean_size": 8.1, "mean_absolute_difference_in_changes_between_members_as_percent_of_their_mean_size": 11.0}, "RPBE against r²SCAN": {"on_each_member's_sign": {"agree": 3, "disagree": 0}, "on_each_pair's_order": {"agree": 3, "disagree": 0}, "mean_difference": -0.187, "mean_absolute_difference_as_percent_of_the_mean_size": 8.3, "mean_absolute_difference_in_changes_between_members_as_percent_of_their_mean_size": 2.1}}}, {"quantity": "segregation energy of the lowest state, in eV (negative where it's bound)", "methods_and_checks": ["r²SCAN forms and saddles in the DFT code, from a learned potential's search, with the other methods as single points on those structures, scaled to their own lattices. They're at 0 K, with one defect in a small periodic cell. Each activation energy counts from the lowest state in its own cell, so a boundary that binds the mover can have a higher one than the crystal and still carry more. H, B, C, N and O were made to travel only as interstitials. This sort missed its lab check, of activation energies in metals. Differences between guests in one metal were off by 0.41 eV, or 148% of their measured size. Differences between metals' self-diffusion were off by 0.50 eV, or 54% of their measured size. Most guests' measurements are of the triple product, which includes segregation, and were compared with the route's top over the guest in the perfect crystal. The median of three of our higher-energy boundaries stood for a polycrystal. Each was taken in its easiest direction, though a real polycrystal needs the harder ones too."], "members": [{"member": "Cu (fcc)", "r²SCAN": -0.39, "PBEsol": -0.4, "RPBE": -0.32}, {"member": "Rh (fcc)", "r²SCAN": -0.22, "PBEsol": -0.27, "RPBE": -0.22}, {"member": "Ir (fcc)", "r²SCAN": -0.3, "PBEsol": -0.34, "RPBE": -0.32}], "agreement": {"margin": 0.05, "all methods": {"on_each_member's_sign": {"agree": 3, "disagree": 0}, "on_each_pair's_order": {"agree": 2, "disagree": 0, "too_close_to_tell": 1}}, "PBEsol against r²SCAN": {"on_each_member's_sign": {"agree": 3, "disagree": 0}, "on_each_pair's_order": {"agree": 3, "disagree": 0}, "mean_difference": -0.0333, "mean_absolute_difference_as_percent_of_the_mean_size": 11.0, "mean_absolute_difference_in_changes_between_members_as_percent_of_their_mean_size": 23.5}, "RPBE against r²SCAN": {"on_each_member's_sign": {"agree": 3, "disagree": 0}, "on_each_pair's_order": {"agree": 2, "disagree": 0, "too_close_to_tell": 1}, "mean_difference": 0.0167, "mean_absolute_difference_as_percent_of_the_mean_size": 9.9, "mean_absolute_difference_in_changes_between_members_as_percent_of_their_mean_size": 52.9}}}, {"quantity": "activation energy in the easiest direction less the perfect crystal's, in eV", "methods_and_checks": ["r²SCAN forms and saddles in the DFT code, from a learned potential's search, with the other methods as single points on those structures, scaled to their own lattices. They're at 0 K, with one defect in a small periodic cell. Each activation energy counts from the lowest state in its own cell, so a boundary that binds the mover can have a higher one than the crystal and still carry more. H, B, C, N and O were made to travel only as interstitials. This sort missed its lab check, of activation energies in metals. Differences between guests in one metal were off by 0.41 eV, or 148% of their measured size. Differences between metals' self-diffusion were off by 0.50 eV, or 54% of their measured size. Most guests' measurements are of the triple product, which includes segregation, and were compared with the route's top over the guest in the perfect crystal. The median of three of our higher-energy boundaries stood for a polycrystal. Each was taken in its easiest direction, though a real polycrystal needs the harder ones too."], "members": [{"member": "Cu (fcc)", "r²SCAN": -0.21, "PBEsol": -0.23, "RPBE": -0.21}, {"member": "Rh (fcc)", "r²SCAN": -1.11, "PBEsol": -1.19, "RPBE": -1.02}, {"member": "Ir (fcc)", "r²SCAN": -1.28, "PBEsol": -1.4, "RPBE": -1.2}], "agreement": {"margin": 0.05, "all methods": {"on_each_member's_sign": {"agree": 3, "disagree": 0}, "on_each_pair's_order": {"agree": 3, "disagree": 0}}, "PBEsol against r²SCAN": {"on_each_member's_sign": {"agree": 3, "disagree": 0}, "on_each_pair's_order": {"agree": 3, "disagree": 0}, "mean_difference": -0.0733, "mean_absolute_difference_as_percent_of_the_mean_size": 8.5, "mean_absolute_difference_in_changes_between_members_as_percent_of_their_mean_size": 9.3}, "RPBE against r²SCAN": {"on_each_member's_sign": {"agree": 3, "disagree": 0}, "on_each_pair's_order": {"agree": 3, "disagree": 0}, "mean_difference": 0.0567, "mean_absolute_difference_as_percent_of_the_mean_size": 6.5, "mean_absolute_difference_in_changes_between_members_as_percent_of_their_mean_size": 8.4}}}, {"quantity": "activation energy of that mover's dilute flux in the easiest direction less the perfect crystal's, in eV (with the segregation energy counted)", "methods_and_checks": ["r²SCAN forms and saddles in the DFT code, from a learned potential's search, with the other methods as single points on those structures, scaled to their own lattices. They're at 0 K, with one defect in a small periodic cell. Each activation energy counts from the lowest state in its own cell, so a boundary that binds the mover can have a higher one than the crystal and still carry more. H, B, C, N and O were made to travel only as interstitials. This sort missed its lab check, of activation energies in metals. Differences between guests in one metal were off by 0.41 eV, or 148% of their measured size. Differences between metals' self-diffusion were off by 0.50 eV, or 54% of their measured size. Most guests' measurements are of the triple product, which includes segregation, and were compared with the route's top over the guest in the perfect crystal. The median of three of our higher-energy boundaries stood for a polycrystal. Each was taken in its easiest direction, though a real polycrystal needs the harder ones too."], "members": [{"member": "Cu (fcc)", "r²SCAN": -0.6, "PBEsol": -0.63, "RPBE": -0.53}, {"member": "Rh (fcc)", "r²SCAN": -1.33, "PBEsol": -1.46, "RPBE": -1.25}, {"member": "Ir (fcc)", "r²SCAN": -1.58, "PBEsol": -1.74, "RPBE": -1.51}], "agreement": {"margin": 0.05, "all methods": {"on_each_member's_sign": {"agree": 3, "disagree": 0}, "on_each_pair's_order": {"agree": 3, "disagree": 0}}, "PBEsol against r²SCAN": {"on_each_member's_sign": {"agree": 3, "disagree": 0}, "on_each_pair's_order": {"agree": 3, "disagree": 0}, "mean_difference": -0.107, "mean_absolute_difference_as_percent_of_the_mean_size": 9.1, "mean_absolute_difference_in_changes_between_members_as_percent_of_their_mean_size": 13.3}, "RPBE against r²SCAN": {"on_each_member's_sign": {"agree": 3, "disagree": 0}, "on_each_pair's_order": {"agree": 3, "disagree": 0}, "mean_difference": 0.0733, "mean_absolute_difference_as_percent_of_the_mean_size": 6.3, "mean_absolute_difference_in_changes_between_members_as_percent_of_their_mean_size": 1.0}}}]}